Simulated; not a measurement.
{"formula": "TiTaIn2", "space_group": "P4/mmm", "property": "orbital make-up of the electronic states", "method": {"name": "r²SCAN, with Löwdin's projections of the states", "program": "our DFT code", "known_error": "In our tests on 61 crystals, our DFT code and VASP agreed within 0.05 eV on a centre and 1 point on a share nine times in ten, but another choice of orbitals often changes a share by 10 to 60% of itself, and typically moves a centre by 0.1 eV, or by 0.3 for an early metal's d and 0.7 for a metal's p."}, "notes": ["Our DFT code projects the states on free atoms' orbitals, made orthogonal by Löwdin's method, and our own script averages over energy, so counts and shares are approximate.", "A shell's centre is the mean energy of the middle 80% of its filled states, over all its element's atoms, and its marks are the means around their 10% and 90% points. Its count includes its share of the bonds, so a formally empty shell has one too.", "Energies are from the Fermi level, and states are counted down to −17 eV. A shell may have gaps between its marks, so its centre is a mean and needn't be a level. Weight in a distant band can pull a mark far out, and the centre too.", "Densities of states are of both spins, and are converged to about 5%, except beside narrow peaks and in dips. Those at the Fermi level are averaged over about 0.1 eV, so beside a steep edge they take in its tail.", "The rest of the states lies in shells that aren't named, such as most elements' outer s, or in no orbital, as between the atoms. Most metals' empty p shells aren't projected on, so their neighbours' counts and shares take in part of that weight.", "These states are calculated without spin–orbit coupling, which would split In 5p and Ta 5d."], "caution": "The crystal's structure or ground state is in some doubt; see the notes after the results.", "values": {"filled_shells": {"Ti 3d": {"electrons_per_atom": 2.9, "centre_eV": -1.28, "lower_mark_eV": -3.6, "upper_mark_eV": -0.3}, "Ta 5d": {"electrons_per_atom": 4.1, "centre_eV": -2.27, "lower_mark_eV": -5.3, "upper_mark_eV": -0.7}, "In 5s": {"electrons_per_atom": 1.0, "centre_eV": -6.68, "lower_mark_eV": -9.5, "upper_mark_eV": -3.0}, "In 5p": {"electrons_per_atom": 2.4, "centre_eV": -3.64, "lower_mark_eV": -7.8, "upper_mark_eV": -1.3}}, "states_at_the_fermi_level_per_eV_per_atom": 0.46, "mean_states_per_eV_per_atom_in_ranges_from_the_fermi_level": {"−1.5 to 0 eV": 0.64, "−0.3 to 0 eV": 0.44, "0 to 0.3 eV": 0.47, "0 to 1.5 eV": 0.76}, "shares_at_the_fermi_level_percent": {"Ti 3d": 54, "Ta 5d": 28, "In 5p": 11, "In 5s": 1, "the rest": 7}, "states_at_the_fermi_level_per_eV_per_atom_of_its_element": {"Ti 3d": 1.0, "Ta 5d": 0.53, "In 5s": 0.009, "In 5p": 0.098}}, "structure": {"cell": {"a": 2.949, "c": 8.836}, "sites": [["Ti", "1a", 0, 0, 0], ["Ta", "1b", 0, 0, 0.5], ["In", "2h", 0.5, 0.5, 0.2476]], "relaxed_in": "r²SCAN", "starting_structure": "a guess, made by putting other elements into a known structure and scaling its cell"}, "ground_state": {"method": "r²SCAN", "program": "our DFT code", "energy_above_hull_meV_per_atom": 126, "magnetic_order": "antiferromagnetic"}, "notes_on_the_results": {"notes": ["Within 1.5 eV of the Fermi level the density of states, per eV and atom and averaged over about 0.1 eV, is highest (1.24) at +1.40 eV. Within 1.5 eV of the Fermi level it is lowest (0.42) at −0.20 eV.", "The remaining notes are on the crystal's structure and ground state.", "Only some starts reach its moments, and DFT often gives such a metal moments that the real one lacks, so this one's may not be real."]}, "run_times": {"this_property": ["Our DFT code, r²SCAN single point with density of states (8 atoms, 324 k-points, 2,048-point k-mesh for the density of states, spin-polarised): 23 s on 16 vCPUs (Intel Xeon)."]}}